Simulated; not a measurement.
{"material": "Ia-3 Gd₂O₃(110) on Ia-3 Dy₂O₃(110)", "family": "junctions of semiconductors and insulators", "design": {"substrate": "Dy2O3", "film": "Gd2O3", "fit": 1}, "method": "One abrupt interface between two stoichiometric slabs in vacuum, at 0 K, with the film strained to the substrate. Indices are on the axes of each space group's standard setting. Each crystal was relaxed beforehand in r²SCAN+rVV10 in VASP. The learned potential PET-MAD ranked its faces and endings, and with D3 chose the arrangement, and but for magnetic metals and some other magnets set the film's thinning and inner displacements and each slab's far face, which DFT holds as they are. r²SCAN+rVV10 in our DFT code (PAW, 480 eV, dipole correction) relaxed up to 6 Å on each side of the interface, and the same atoms of each slab alone, for up to three pairs of endings. The values are those of the pair with the highest work of separation less the cost of its two cuts, which is the potential's less what the bare slabs gain in DFT. Band edges are those of the unstrained bulk crystals in HSE06, plus any spin–orbit shift from r²SCAN in VASP, lined up by the atoms' potentials in each slab's middle, and followed to the interface along any field there.", "check_against_measurements": {"summary": "The valence offsets were compared with published measurements on 103 pairs, whatever face was measured, and the conduction offsets on 40, many of them derived from measured gaps. They were 0.91 and 0.93 eV off (root mean square). Half of the valence offsets were within 0.38 eV, but 19 missed by over 1 eV, and the worst by 3.9 eV. Sorted afterwards, those with a face that is said to be made neutral by a partly filled plane, or with a warning of a field, did no better than predicting no change, and those with a gap of over 6 eV were about 1.2 eV off. The work and the dipole are unchecked. About a fifth of the library was added after this comparison: most of its magnets, ordered alloys and semimetals, every crystal of over 24 atoms, and those with Pr, Nd or a noble gas.", "properties": {"valence offset": {"bar": "missed, with a mean error in a change of 0.92 eV, against a bar of 0.35 and 1.76 for predicting no change", "least_change_taken_as_resolved": "0.95 eV"}, "conduction offset": {"bar": "missed, with a mean error in a change of 0.70 eV, against a bar of 0.35 and 1.42 for predicting no change", "least_change_taken_as_resolved": "0.95 eV"}}}, "known_limit": "Where our DFT code holds a lanthanide's 4f shell in the core, it uses pslibrary's PAW files with an added f projector. That projector was set by agreement with VASP, so a repeat in VASP isn't wholly independent.", "warnings": ["The 4f electrons of Gd and Dy are held in the core, as for a trivalent atom, by pslibrary's PAW files with an added f projector that was set by agreement with VASP.", "Only those faces of Dy₂O₃ that have small cells were tried, so it may have one of lower energy.", "Only those faces of Gd₂O₃ that have small cells were tried, so it may have one of lower energy.", "Nothing tests how far the two crystals would react in time, or whether this interface could be grown. Other faces, endings or oxygen contents can give very different values."], "substrate": {"formula": "Dy2O3", "space_group": "Ia-3", "lattice_lengths_A": [10.57, 10.57, 10.57], "face": "(110)", "cells_in_the_ending": 1, "outer_planes_before_relaxing": "DyO₃, Dy₃O₂ at 0.4 Å, O at 0.6 Å, Dy₃O₃ at 2.1 Å", "on_the_relaxed_bare_face": "each element's outermost atom lies at a depth of 0.0 Å for O and 0.2 Å for Dy", "hse06_gap_eV": 5.49, "r2scan_rvv10_gap_without_spin_orbit_coupling_eV": 4.43, "spin_orbit_coupling_included": true, "bare_ionisation_energy_eV": 6.06, "bare_electron_affinity_eV": 0.57}, "film": {"formula": "Gd2O3", "space_group": "Ia-3", "lattice_lengths_A": [10.717, 10.717, 10.717], "face": "(110)", "cells_in_the_ending": 1, "outer_planes_before_relaxing": "Gd₃O₃, GdO₃ at 0.4 Å, GdO₃ at 1.9 Å, Gd₃O₂ at 2.2 Å", "on_the_relaxed_bare_face": "each element's outermost atom lies at a depth of 0.0 Å for O and 0.0 Å for Gd", "note": "The lattice lengths are the unstrained crystal's, and the bare levels the strained film's.", "hse06_gap_eV": 5.39, "r2scan_rvv10_gap_without_spin_orbit_coupling_eV": 4.34, "spin_orbit_coupling_included": true, "bare_ionisation_energy_eV": 5.66, "bare_electron_affinity_eV": 0.27}, "fit": "1 cell of Gd₂O₃(110) on 1 of Dy₂O₃(110), with [1-1-1] along [1-1-1], in 79.0 Å² and 200 atoms; the film is strained by −1.4% and −1.4% in the plane and +1.2% along its normal", "values": {"valence_offset_eV": 0.06, "conduction_offset_eV": -0.04, "work_of_separation_J_per_m2": 3.12, "shortest_distance_across_A": 2.25, "interface_dipole_eV": -0.34, "alignment": "between types I and II, as the two conduction edges are nearly level"}, "standard_errors": {"valence_offset_eV": 0.01, "conduction_offset_eV": 0.01, "interface_dipole_eV": 0.2}, "definitions": {"valence_offset_eV": "The film's valence edge less the substrate's.", "conduction_offset_eV": "The film's conduction edge less the substrate's.", "work_of_separation_J_per_m2": "The energy to part the interface into two relaxed slabs, with the film still strained.", "shortest_distance_across_A": "The shortest distance between an atom of the substrate and one of the film.", "interface_dipole_eV": "How far joining raises the film's levels against the substrate's, from where a common vacuum level puts them.", "standard_errors": "Rough allowances for tied endings, a field in a slab, charge in r²SCAN's bands or a semimetal's gap on the k-mesh. They aren't statistical, and leave out the method's own error."}, "search": ["the learned potential PET-MAD, with D3's dispersion, relaxed 128 placings of 4 pairs of endings, and has a work of separation of 3.12 J/m² for this one", "Dy₂O₃ ends, before relaxing and in one cell of its face, in DyO₃, Dy₃O₂ at 0.4 Å, O at 0.6 Å, Dy₃O₃ at 2.1 Å", "Gd₂O₃ ends, before relaxing and in one cell of its face, in Gd₃O₃, GdO₃ at 0.4 Å, GdO₃ at 1.9 Å, Gd₃O₂ at 2.2 Å", "the potential has no spin, and was given Y in place of Dy and Y in place of Gd"], "other_endings": ["in the same DFT with Dy₂O₃ ending in Dy₃O₃, DyO₃ at 0.4 Å, DyO₃ at 1.9 Å, Dy₃O₂ at 2.2 Å and Gd₂O₃ ending in GdO₃, Gd₃O₂ at 0.4 Å, O at 0.6 Å, Gd₃O₃ at 2.1 Å, which ranks 0.01 J/m² behind: valence offset +0.04 eV, conduction offset −0.07 eV, dipole +0.06 eV and work of separation 3.11 J/m², with a bare ionisation energy of 5.86 eV for Dy₂O₃, a bare ionisation energy of 5.88 eV for Gd₂O₃ and O–Dy nearest across (its joined cell's furthest atom, of O, moved 0.03 Å)", "in the same DFT with Gd₂O₃ ending in GdO₃, Gd₃O₂ at 0.4 Å, O at 0.6 Å, Gd₃O₃ at 2.1 Å, which ranks 0.30 J/m² behind: valence offset −0.03 eV, conduction offset −0.13 eV, dipole −0.21 eV and work of separation 2.82 J/m², with a bare ionisation energy of 5.88 eV for Gd₂O₃ and O–Dy nearest across (its joined cell's furthest atom, of O, moved 0.27 Å)", "another pair of endings ties with the first, in this ranking or in the potential's alone, so its values could have come first"], "bonding": "shortest distance across 2.25 Å (O–Dy, the film's atom first); contacts within 1.17 times their covalent radii and 0.7 Å of both atoms' shortest: O–Dy 7.6 per nm² at 2.25–2.33 Å, Gd–O 7.6 per nm² at 2.26–2.37 Å", "structure": {"cell_A": [[9.154, 0.0, 0.0], [-3.051, 8.63, 0.0], [0.0, 0.0, 50.4]], "symbols": "Dy O O O Dy Dy O O O Dy O Dy O O Dy Dy O O Dy O Dy O O O Dy Dy O O O Dy O Dy O O Dy Dy O O Dy O Dy O O O Dy Dy O O O Dy O Dy O O Dy Dy O O Dy O Dy O O O Dy Dy O O O Dy O Dy O O Dy Dy O O Dy O Dy O O O Dy Dy O O O Dy O Dy O O Dy Dy O O Dy O O Gd O O Gd Gd O O Gd O Gd O O O Gd Gd O O O Gd O Gd O O Gd Gd O O Gd O Gd O O O Gd Gd O O O Gd O Gd O O Gd Gd O O Gd O Gd O O O Gd Gd O O O Gd O Gd O O Gd Gd O O Gd O Gd O O O Gd Gd O O O Gd O Gd O O Gd Gd O O Gd O Gd O O O Gd Gd O O O Gd", "substrate_atoms": 100, "positions_from_the_learned_potential_A": [[1.73, 5.12, 7.21], [5.41, 7.99, 7.17], [5.15, 0.82, 7.16], [3.92, 5.13, 7.25], [4.37, 2.92, 7.41], [-1.75, 7.25, 7.42], [6.48, 3.27, 7.56], [2.04, 3.06, 7.5], [-0.43, 5.51, 7.37], [7.3, 1.18, 7.59], [-0.76, 8.54, 8.79], [4.39, 6.59, 8.79], [2.03, 6.39, 8.92], [-0.49, 2.27, 9.08], [-1.5, 4.28, 9.04], [1.5, 8.61, 9.11], [6.59, 6.32, 9.2], [4.01, 2.17, 9.44], [1.68, 2.01, 9.4], [6.78, 0.09, 9.44], [-1.33, 7.39, 10.81], [6.59, 3.24, 10.86], [4.06, 5.6, 10.84], [-0.47, 5.25, 10.94], [1.72, 5.67, 11.04], [7.81, 1.36, 11.02], [2.05, 3.47, 11.11], [0.83, 7.83, 11.18], [0.85, 0.79, 11.2], [4.39, 3.39, 11.26], [3.9, 8.62, 12.57], [7.43, 4.45, 12.65], [-2.32, 6.71, 12.66], [3.78, 1.84, 12.8], [4.58, 6.47, 12.89], [1.53, 2.16, 12.89], [-0.73, 2.48, 12.98], [2.32, 6.24, 13.12], [1.72, 8.49, 13.13], [5.25, 4.32, 13.21], [7.82, 0.94, 14.52], [2.2, 3.51, 14.6], [-0.85, 5.11, 14.61], [1.0, 0.86, 14.68], [-1.72, 7.27, 14.76], [4.38, 2.96, 14.76], [0.47, 7.7, 14.84], [5.11, 7.37, 14.92], [5.63, 1.09, 14.93], [1.33, 5.53, 15.0], [5.38, 4.23, 16.31], [1.33, 2.3, 16.39], [8.16, 2.11, 16.4], [2.58, 6.61, 16.54], [4.58, 0.0, 16.63], [-1.53, 4.32, 16.63], [3.53, 2.02, 16.72], [-2.05, 6.52, 16.86], [4.77, 6.33, 16.87], [0.73, 4.4, 16.95], [4.77, 3.1, 18.26], [0.47, 7.54, 18.33], [1.0, 1.26, 18.34], [5.63, 0.93, 18.42], [7.82, 1.36, 18.5], [1.72, 5.67, 18.5], [5.11, 7.77, 18.57], [6.95, 3.52, 18.65], [3.9, 5.12, 18.66], [-1.72, 7.69, 18.74], [0.85, 4.31, 20.05], [4.38, 0.14, 20.13], [3.78, 2.39, 20.14], [6.83, 6.15, 20.29], [1.52, 2.16, 20.37], [4.58, 6.47, 20.37], [2.33, 6.79, 20.46], [8.42, 1.92, 20.61], [-1.33, 4.18, 20.61], [2.2, 0.0, 20.69], [1.72, 5.26, 22.01], [5.24, 7.82, 22.08], [5.24, 0.8, 22.1], [4.04, 5.17, 22.17], [4.38, 2.96, 22.25], [-1.72, 7.28, 22.25], [6.58, 3.38, 22.33], [2.05, 3.05, 22.4], [-0.48, 5.4, 22.41], [7.43, 1.22, 22.49], [-0.73, 8.55, 23.8], [4.38, 6.61, 23.88], [2.05, 6.43, 23.89], [-0.48, 2.3, 24.04], [7.63, 4.31, 24.12], [1.52, 8.63, 24.12], [6.58, 6.33, 24.21], [4.05, 2.2, 24.36], [1.72, 2.02, 24.36], [6.83, 0.08, 24.44], [5.25, 4.38, 43.24], [1.8, 8.42, 43.05], [2.28, 6.3, 43.17], [-0.54, 2.72, 43.02], [4.57, 6.41, 42.87], [1.5, 2.12, 42.84], [3.66, 1.66, 42.97], [6.77, 6.68, 42.67], [7.34, 4.47, 42.69], [3.84, 8.61, 42.63], [4.38, 3.3, 41.52], [0.86, 0.81, 41.29], [0.86, 7.82, 41.23], [2.07, 3.42, 41.25], [1.7, 5.64, 41.13], [7.82, 1.38, 41.22], [-0.49, 5.26, 40.99], [4.02, 5.53, 40.95], [6.57, 3.24, 40.99], [-1.36, 7.38, 40.89], [6.84, 0.11, 39.57], [1.73, 2.01, 39.46], [4.05, 2.21, 39.5], [6.57, 6.33, 39.31], [7.62, 4.31, 39.23], [4.58, 0.0, 39.22], [-0.47, 2.3, 39.17], [2.05, 6.42, 39.0], [4.38, 6.61, 39.0], [-0.74, 8.56, 38.91], [7.43, 1.22, 37.62], [-0.48, 5.4, 37.54], [2.05, 3.04, 37.52], [6.59, 3.39, 37.46], [4.38, 2.96, 37.37], [-1.71, 7.29, 37.37], [4.04, 5.19, 37.29], [5.23, 0.79, 37.23], [5.25, 7.82, 37.21], [1.72, 5.26, 37.13], [2.2, 0.01, 35.78], [-1.34, 4.17, 35.7], [8.4, 1.91, 35.68], [2.32, 6.78, 35.54], [1.53, 2.16, 35.46], [4.57, 6.47, 35.46], [6.83, 6.17, 35.37], [3.81, 2.41, 35.23], [4.39, 0.15, 35.21], [0.85, 4.31, 35.13], [-1.72, 7.69, 33.79], [3.91, 5.13, 33.7], [6.98, 3.52, 33.69], [5.11, 7.76, 33.62], [7.82, 1.36, 33.54], [1.71, 5.66, 33.54], [5.61, 0.93, 33.46], [0.99, 1.28, 33.39], [0.48, 7.55, 33.38], [4.77, 3.1, 33.29], [0.72, 4.4, 31.94], [4.77, 6.34, 31.87], [-2.05, 6.55, 31.85], [3.53, 2.03, 31.71], [4.58, 0.0, 31.62], [-1.53, 4.32, 31.62], [2.57, 6.61, 31.54], [8.15, 2.08, 31.39], [1.33, 2.29, 31.38], [5.38, 4.23, 31.3], [1.33, 5.53, 30.0], [5.62, 1.08, 29.92], [5.1, 7.37, 29.9], [0.47, 7.7, 29.83], [-1.72, 7.28, 29.75], [4.38, 2.96, 29.75], [0.99, 0.86, 29.67], [-0.86, 5.11, 29.6], [2.19, 3.5, 29.59], [7.82, 0.94, 29.51], [5.25, 4.32, 28.19], [1.71, 8.49, 28.12], [2.32, 6.23, 28.11], [-0.73, 2.47, 27.96], [4.57, 6.47, 27.87], [1.52, 2.16, 27.87], [3.78, 1.84, 27.79], [-2.33, 6.71, 27.64], [7.43, 4.45, 27.63], [3.9, 8.62, 27.55], [4.38, 3.37, 26.24], [0.85, 0.81, 26.16], [0.85, 7.83, 26.15], [2.05, 3.46, 26.08], [1.72, 5.67, 26.0], [7.82, 1.35, 26.0], [-0.48, 5.25, 25.92], [4.05, 5.58, 25.85], [6.58, 3.23, 25.83], [-1.33, 7.41, 25.76]], "relaxed_positions_A": [[1.73, 5.12, 7.21], [5.41, 7.99, 7.17], [5.15, 0.82, 7.16], [3.92, 5.13, 7.25], [4.37, 2.92, 7.41], [-1.75, 7.25, 7.42], [6.48, 3.27, 7.56], [2.04, 3.06, 7.5], [-0.43, 5.51, 7.37], [7.3, 1.18, 7.59], [-0.76, 8.54, 8.79], [4.39, 6.59, 8.79], [2.03, 6.39, 8.92], [-0.49, 2.27, 9.08], [-1.5, 4.28, 9.04], [1.5, 8.61, 9.11], [6.59, 6.32, 9.2], [4.01, 2.17, 9.44], [1.68, 2.01, 9.4], [6.78, 0.09, 9.44], [-1.33, 7.39, 10.81], [6.59, 3.24, 10.86], [4.06, 5.6, 10.84], [-0.47, 5.25, 10.94], [1.72, 5.67, 11.04], [7.81, 1.36, 11.02], [2.05, 3.47, 11.11], [0.83, 7.83, 11.18], [0.85, 0.79, 11.2], [4.39, 3.39, 11.26], [3.9, 8.62, 12.57], [7.43, 4.45, 12.65], [-2.32, 6.71, 12.66], [3.78, 1.84, 12.8], [4.58, 6.47, 12.89], [1.53, 2.16, 12.89], [-0.73, 2.48, 12.98], [2.32, 6.24, 13.12], [1.72, 8.49, 13.13], [5.25, 4.32, 13.21], [7.82, 0.94, 14.52], [2.2, 3.51, 14.6], [-0.85, 5.11, 14.61], [1.0, 0.86, 14.68], [-1.72, 7.27, 14.76], [4.38, 2.96, 14.76], [0.47, 7.7, 14.84], [5.11, 7.37, 14.92], [5.63, 1.09, 14.93], [1.33, 5.53, 15.0], [5.38, 4.23, 16.31], [1.33, 2.3, 16.39], [8.16, 2.11, 16.4], [2.58, 6.61, 16.54], [4.58, 0.0, 16.63], [-1.53, 4.32, 16.63], [3.53, 2.02, 16.72], [-2.05, 6.52, 16.86], [4.77, 6.33, 16.87], [0.73, 4.4, 16.95], [4.77, 3.1, 18.26], [0.47, 7.54, 18.33], [1.0, 1.26, 18.34], [5.63, 0.93, 18.42], [7.82, 1.36, 18.5], [1.72, 5.67, 18.5], [5.11, 7.77, 18.57], [6.95, 3.52, 18.65], [3.9, 5.12, 18.66], [-1.72, 7.69, 18.74], [0.85, 4.31, 20.05], [4.38, 0.14, 20.12], [3.78, 2.39, 20.13], [6.83, 6.15, 20.28], [1.52, 2.15, 20.37], [4.58, 6.47, 20.36], [2.32, 6.79, 20.45], [8.43, 1.92, 20.6], [-1.33, 4.17, 20.61], [2.2, 0.0, 20.68], [1.72, 5.25, 21.98], [5.25, 7.82, 22.07], [5.25, 0.8, 22.07], [4.05, 5.17, 22.15], [4.38, 2.96, 22.23], [-1.73, 7.27, 22.23], [6.58, 3.38, 22.31], [2.06, 3.06, 22.39], [-0.47, 5.4, 22.4], [7.43, 1.22, 22.47], [-0.73, 8.56, 23.77], [4.38, 6.61, 23.85], [2.06, 6.43, 23.86], [-0.47, 2.3, 24.0], [7.63, 4.31, 24.1], [1.52, 8.63, 24.09], [6.57, 6.32, 24.17], [4.05, 2.2, 24.33], [1.72, 2.02, 24.35], [6.82, 0.07, 24.42], [5.25, 4.38, 43.36], [1.8, 8.42, 43.18], [2.28, 6.3, 43.3], [-0.54, 2.71, 43.14], [4.57, 6.41, 42.99], [1.51, 2.11, 42.97], [3.66, 1.66, 43.1], [6.77, 6.67, 42.79], [7.35, 4.47, 42.82], [3.84, 8.61, 42.75], [4.38, 3.3, 41.65], [0.86, 0.81, 41.41], [0.86, 7.82, 41.35], [2.07, 3.41, 41.37], [1.7, 5.64, 41.26], [7.82, 1.38, 41.34], [-0.49, 5.26, 41.12], [4.03, 5.53, 41.07], [6.57, 3.24, 41.11], [-1.36, 7.38, 41.01], [6.84, 0.1, 39.7], [1.73, 2.01, 39.58], [4.05, 2.21, 39.62], [6.57, 6.33, 39.43], [7.62, 4.31, 39.36], [4.58, 0.0, 39.35], [-0.47, 2.3, 39.3], [2.05, 6.42, 39.12], [4.38, 6.61, 39.13], [-0.74, 8.56, 39.03], [7.43, 1.22, 37.74], [-0.48, 5.4, 37.66], [2.06, 3.04, 37.64], [6.59, 3.39, 37.58], [4.38, 2.96, 37.5], [-1.71, 7.29, 37.5], [4.05, 5.19, 37.42], [5.23, 0.79, 37.35], [5.25, 7.82, 37.33], [1.72, 5.26, 37.25], [2.2, 0.01, 35.9], [-1.34, 4.17, 35.82], [8.4, 1.91, 35.81], [2.32, 6.78, 35.67], [1.53, 2.16, 35.58], [4.57, 6.47, 35.58], [6.83, 6.16, 35.49], [3.81, 2.41, 35.35], [4.39, 0.14, 35.34], [0.85, 4.31, 35.26], [-1.72, 7.69, 33.91], [3.91, 5.12, 33.83], [6.98, 3.52, 33.81], [5.11, 7.76, 33.75], [7.82, 1.36, 33.66], [1.71, 5.66, 33.66], [5.61, 0.93, 33.58], [1.0, 1.28, 33.52], [0.48, 7.55, 33.5], [4.77, 3.1, 33.42], [0.72, 4.4, 32.07], [4.77, 6.34, 31.99], [-2.05, 6.55, 31.98], [3.53, 2.03, 31.83], [4.58, 0.0, 31.75], [-1.52, 4.32, 31.75], [2.57, 6.61, 31.66], [8.15, 2.08, 31.52], [1.33, 2.29, 31.5], [5.38, 4.23, 31.43], [1.34, 5.53, 30.08], [5.61, 1.08, 29.99], [5.08, 7.36, 29.98], [0.48, 7.7, 29.92], [-1.73, 7.27, 29.83], [4.39, 2.97, 29.83], [1.0, 0.87, 29.74], [-0.86, 5.09, 29.68], [2.2, 3.5, 29.67], [7.82, 0.95, 29.58], [5.27, 4.32, 28.23], [1.7, 8.49, 28.16], [2.3, 6.21, 28.13], [-0.74, 2.46, 28.0], [4.58, 6.48, 27.91], [1.53, 2.16, 27.91], [3.79, 1.86, 27.83], [-2.3, 6.74, 27.69], [7.45, 4.46, 27.66], [3.89, 8.63, 27.6], [4.39, 3.37, 26.24], [0.86, 0.83, 26.15], [0.86, 7.86, 26.13], [2.05, 3.45, 26.06], [1.73, 5.68, 25.98], [7.82, 1.35, 26.0], [-0.48, 5.24, 25.9], [4.07, 5.59, 25.84], [6.6, 3.25, 25.82], [-1.34, 7.42, 25.74]], "largest_force_eV_per_A": 0.041}, "run_times": ["structure search with the learned potential PET-MAD and D3 (200 atoms): 555 s on 16 vCPUs (Intel Xeon).", "r²SCAN+rVV10 potentials and edges of a bulk crystal in our DFT code (40 atoms): 9 s on 16 vCPUs (AMD EPYC).", "HSE06 band edges of a bulk crystal in our DFT code, 2 runs (40 atoms): 116 to 206 s each on 60 vCPUs (AMD EPYC).", "r²SCAN+rVV10 potentials and edges of a bulk crystal in our DFT code (40 atoms): 15 s on 16 vCPUs (AMD EPYC).", "r²SCAN+rVV10 relaxation of a slab in our DFT code, 5 runs (100 to 200 atoms): 314 to 3,033 s each on 16 vCPUs (Intel Xeon).", "r²SCAN+rVV10 single point of a slab in our DFT code, 3 runs (200 atoms): 389 to 810 s each on 60 vCPUs (AMD EPYC, Intel Xeon).", "r²SCAN+rVV10 relaxation of a slab in our DFT code, 2 runs (100 atoms): 61 to 65 s each on 16 vCPUs (AMD EPYC, Intel Xeon).", "r²SCAN+rVV10 single point of a slab in our DFT code, 2 runs (100 atoms): 98 to 196 s each on 16 vCPUs (AMD EPYC, Intel Xeon).", "r²SCAN+rVV10 single point of a slab in our DFT code, 2 runs (100 atoms): 392 to 449 s each on 16 vCPUs (Intel Xeon)."]}